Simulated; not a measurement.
{"formula": "FrK5F6", "space_group": "C2/m", "property": "Bader charges", "method": {"name": "r²SCAN, with Bader's analysis of the density", "program": "our DFT code", "known_error": "In our tests on over 100 crystals, our DFT code's and VASP's mean charges of an element differed by 0.01 e in the median, and by about 0.3 e at most, in perchlorates, where our DFT code's match a calculation with all the electrons."}, "notes": ["A Bader charge is not an oxidation state: in a salt it's usually smaller, and in an alloy it also counts how the atoms share the space.", "Our own script averages the atoms' charges, and gives any maximum of the density on a bond between two like atoms of a non-metal or metalloid to those atoms.", "The values leave out spin–orbit coupling.", "The remaining notes are on the crystal's structure and ground state.", "Nearly all the compounds of Fr from which the hull is built are copies of like elements' compounds, so a missing competing phase is likelier than usual.", "The gap of a halide in r²SCAN is typically 25 to 35% too narrow, by our tests.", "With spin–orbit coupling a gap in r²SCAN is usually too narrow, so it needn't be nearer the real one than the gap without."], "structure": {"cell": {"a": 6.731, "b": 11.629, "c": 6.705, "beta": 109.72}, "sites": [["Fr", "2a", 0, 0, 0], ["K", "2d", 0, 0.5, 0.5], ["K", "4g", 0, 0.3331, 0], ["K", "4h", 0, 0.1654, 0.5], ["F", "4i", 0.2694, 0, 0.7349], ["F", "8j", 0.2326, 0.32, 0.7408]], "relaxed_in": "r²SCAN", "starting_structure": "a guess, made by putting other elements into another crystal's structure, with its cell estimated from like compounds, by learned potentials and a fit to DFT's volumes"}, "values": {"mean_charges_e": {"Fr": 0.91, "K": 0.87, "F": -0.88}, "mean_basin_volumes_Å3": {"Fr": 37.3, "K": 19.9, "F": 18.4}}, "ground_state": {"method": "r²SCAN", "program": "our DFT code", "energy_above_hull_meV_per_atom": 28, "magnetic_order": "none"}, "run_times": {"this_property": ["Our DFT code, r²SCAN single point with Bader charges (12 atoms, 180 k-points): 52 s on 4 vCPUs (Intel Xeon)."]}}